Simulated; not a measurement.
{"formula": "NaEu4S5", "space_group": "I4/m", "property": "orbital make-up of the electronic states", "method": {"name": "r²SCAN+rVV10, with Löwdin's projections of the states", "program": "our DFT code", "known_error": "In our tests on 61 crystals, our DFT code and VASP agreed within 0.05 eV on a centre and 1 point on a share nine times in ten, but another choice of orbitals often changes a share by 10 to 60% of itself, and typically moves a centre by 0.1 eV, or by 0.3 for an early metal's d and 0.7 for a metal's p."}, "notes": ["Our DFT code projects the states on free atoms' orbitals, made orthogonal by Löwdin's method, and our own script averages over energy, so counts and shares are approximate.", "A shell's centre is the mean energy of the middle 80% of its filled states, over all its element's atoms, and its marks are the means around their 10% and 90% points. Its count includes its share of the bonds, so a formally empty shell has one too.", "Energies are from the Fermi level, and states are counted down to −12 eV, or −17 for Eu 5d and S 3p. A shell may have gaps between its marks, so its centre is a mean and needn't be a level. Weight in a distant band can pull a mark far out, and the centre too.", "Densities of states are of both spins, and are converged to about 5%, except beside narrow peaks and in dips. Those at the Fermi level are averaged over about 0.1 eV, so beside a steep edge they take in its tail.", "The rest of the states lies in shells that aren't named, such as most elements' outer s, or in no orbital, as between the atoms. Most metals' empty p shells aren't projected on, so their neighbours' counts and shares take in part of that weight.", "The d shell of Eu is wide enough to take in part of the neighbours' states, so its weight in the filled states and at the Fermi level can be too high.", "These states are calculated without spin–orbit coupling, which would split Eu 4f.", "The remaining notes are on the crystal's structure and ground state.", "r²SCAN can make the volume of a compound of divalent Eu 5% too small."], "caution": "The crystal's structure or ground state is in some doubt; see the notes after the results.", "values": {"filled_shells": {"Eu 5d": {"electrons_per_atom": 1.5, "centre_eV": null, "lower_mark_eV": null, "upper_mark_eV": -2.3}, "Eu 4f": {"electrons_per_atom": 6.7, "centre_eV": -0.32, "lower_mark_eV": -0.5, "upper_mark_eV": -0.1}, "S 3p": {"electrons_per_atom": 4.7, "centre_eV": -3.19, "lower_mark_eV": -4.2, "upper_mark_eV": -2.4}}, "states_at_the_fermi_level_per_eV_per_atom": 1.12, "mean_states_per_eV_per_atom_in_ranges_from_the_fermi_level": {"−1.5 to 0 eV": 1.8, "−0.3 to 0 eV": 4.39, "0 to 0.3 eV": 0.34, "0 to 1.5 eV": 0.15}, "shares_at_the_fermi_level_percent": {"Eu 4f": 93, "S 3p": 4, "Eu 5d": 2, "the rest": 1}, "states_at_the_fermi_level_per_eV_per_atom_of_its_element": {"Eu 5d": 0.066, "Eu 4f": 2.6, "S 3p": 0.092}}, "structure": {"cell": {"a": 9.199, "c": 5.802}, "sites": [["Na", "2a", 0, 0, 0], ["Eu", "8h", 0.2035, 0.3986, 0], ["S", "2b", 0, 0, 0.5], ["S", "8h", 0.1021, 0.6937, 0]], "relaxed_in": "r²SCAN+rVV10", "starting_structure": "a guess, made by putting other elements into another crystal's structure, and relaxing or resizing it with learned potentials"}, "ground_state": {"method": "r²SCAN+rVV10", "program": "our DFT code", "energy_above_hull_meV_per_atom": 0, "magnetic_order": "ferromagnetic"}, "notes_on_the_results": {"notes": ["Part of Eu 5d lies far down, among the s bands, which pull its lower mark down to −12.8 eV, and can pull its centre too, which comes out at −4.76 eV, so neither is given as a value.", "Within 1.5 eV of the Fermi level the density of states, per eV and atom and averaged over about 0.1 eV, is highest (6.90) at −0.30 eV. It stays above half of that from −0.53 to −0.12 eV. Unaveraged, it is under 0.002, as in a gap or a very light band, from about −1.97 to −0.52 eV.", "The remaining notes are on the crystal's structure and ground state.", "r²SCAN puts europium's filled 4f states too high, which often closes a gap, and then makes its magnetic order unreliable. In that functional the crystal's electrons nearly fill whole bands, so the real one may well be a semiconductor.", "r²SCAN+rVV10 can choose the wrong magnetic order in a metal."]}, "run_times": {"this_property": ["Our DFT code, r²SCAN+rVV10 single point with density of states (10 atoms, 7×7×7 k-mesh, 14×14×14 k-mesh for the density of states, spin-polarised): 2.3 min on 16 vCPUs (Intel Xeon)."]}}